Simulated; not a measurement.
{"formula": "La5ZnSe4", "space_group": "I4/m", "property": "Bader charges", "method": {"name": "r²SCAN+rVV10, with Bader's analysis of the density", "program": "our DFT code", "known_error": "In our tests on over 100 crystals, our DFT code's and VASP's mean charges of an element differed by 0.01 e in the median, and by about 0.3 e at most, in perchlorates, where our DFT code's match a calculation with all the electrons."}, "notes": ["Sites are numbered by element in the order of the structure's list, and are given only where an element's atoms differ by 0.05 e or more.", "A Bader charge is not an oxidation state: in a salt it's usually smaller, and in an alloy it also counts how the atoms share the space.", "Our own script averages the atoms' charges, and gives any maximum of the density on a bond between two like atoms of a non-metal or metalloid to those atoms.", "Electrons between the atoms, as in an electride, count as an atom's unless the density has a maximum there."], "structure": {"cell": {"a": 9.671, "c": 6.101}, "sites": [["La", "2a", 0, 0, 0], ["La", "8h", 0.1997, 0.3992, 0], ["Zn", "2b", 0, 0, 0.5], ["Se", "8h", 0.0994, 0.6981, 0]], "relaxed_in": "r²SCAN+rVV10", "starting_structure": "a guess, made by putting other elements into a known structure and scaling its cell"}, "values": {"mean_charges_e": {"La": 1.5, "Zn": -1.58, "Se": -1.48}, "charges_of_unlike_sites_e": {"La1": 1.41, "La2": 1.53}, "mean_basin_volumes_Å3": {"La": 24.1, "Zn": 33.6, "Se": 32.8}}, "ground_state": {"method": "r²SCAN+rVV10", "program": "our DFT code", "energy_above_hull_meV_per_atom": 12, "magnetic_order": "none"}, "run_times": {"this_property": ["Our DFT code, r²SCAN+rVV10 single point with Bader charges (10 atoms, 320 k-points): 16 s on 16 vCPUs (AMD EPYC)."]}}